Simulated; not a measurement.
{"material": "Fm-3m ScSb(100) on P2₁/c NdSe₂(100)", "family": "metals on semiconductors and insulators", "design": {"substrate": "NdSe2", "film": "ScSb", "fit": 1}, "method": "One abrupt interface between two stoichiometric slabs in vacuum, at 0 K, with the film strained to the substrate. Indices are on the axes of each space group's standard setting. Each crystal was relaxed beforehand in r²SCAN+rVV10 in VASP. The learned potential PET-MAD ranked its faces and endings, and with D3 chose the arrangement, and but for magnetic metals and some other magnets set the film's thinning and inner displacements and each slab's far face, which DFT holds as they are. r²SCAN+rVV10 in our DFT code (PAW, 480 eV, dipole correction) relaxed up to 6 Å on each side of the interface, and the same atoms of each slab alone, for up to three pairs of endings. The values are those of the pair with the highest work of separation less the cost of its two cuts, which is the potential's less what the bare slabs gain in DFT. Band edges are those of the unstrained bulk crystals in HSE06, plus any spin–orbit shift from r²SCAN in VASP, lined up by the atoms' potentials in each slab's middle, and followed to the interface along any field there.", "check_against_measurements": {"summary": "The barriers were compared with published measurements on 249 pairs, whatever face was measured and with a pair's two barriers related by its measured gap, and were 0.45 eV off for electrons and 0.53 for holes (root mean square), with the largest misses on wide gaps. Their differences between two substrates under one metal beat predicting none, though for electrons only narrowly without the gaps of over 5 eV, but those between two metals on one substrate didn't: they were 0.44 eV off against 0.38, though 70% of those measured at 0.2 eV or more had the right sign. The works were compared with those of 62 pairs, mostly from liquid drops on ceramics or glass and then raised by 28% (the median by which the solid metals' calculated surface energies exceed their liquids' measured surface tensions), and were 0.76 J/m² too high on average, most of all on nitrides, SiC and diamond, and their differences were worse than predicting none (1.04 against 0.54 J/m²). The dipole is unchecked. Where two metals' barriers were calculated to differ by 0.65 eV or more, the measured difference was typically a third of that, so a ranking of metals is the calculation's, and may not hold in real contacts. The 25 electron barriers that were calculated at 0.6 eV or less, with 1.5 eV or more for holes, were 0.5 eV too low on average. About a fifth of the library was added after this comparison: most of its magnets, ordered alloys and semimetals, every crystal of over 24 atoms, and those with Pr, Nd or a noble gas. Eleven electron barriers with those metals, seven of them Cr's, were then 0.77 eV off, or 0.43 without Cr on BN, which was 2.2 eV too low. Three more were stopped unfinished.", "properties": {"electron barrier": {"bar": "missed, with an error in a change of substrate of 0.63 eV, against a bar of 0.40 and 1.31 for predicting no change", "least_change_taken_as_resolved": "0.65 eV"}, "hole barrier": {"bar": "missed, with an error in a change of substrate of 0.80 eV, against a bar of 0.40 and 1.71 for predicting no change", "least_change_taken_as_resolved": "0.8 eV"}}, "failed": {"a barrier's change between two metals on one substrate": "an error of 0.44 eV, against a bar of 0.40 and 0.38 for predicting no change", "work of separation": "an error in a change of 1.04 J/m², against a bar of 0.45 and 0.54 for predicting no change"}}, "known_limit": "Against measurements of liquid metals on crystals with a gap, this method's works of separation did worse than predicting no change. They are those of ideal, clean faces, and can be many times the measured ones, above all on diamond, SiC and nitrides.", "warnings": ["The 4f electrons of Nd are held in the core, as for a trivalent atom, by pslibrary's PAW files with an added f projector that was set by agreement with VASP.", "In real NdSe₂, 4f levels can lie inside this gap, which may then be narrower, and neither code has them.", "Nothing tests how far the two crystals would react in time, or whether this interface could be grown. Other faces, endings or oxygen contents can give very different values."], "caution": "Some of these results are doubtful; see the notes after them.", "substrate": {"formula": "NdSe2", "space_group": "P2_1/c", "lattice_lengths_A": [8.487, 4.184, 8.402], "face": "(100)", "cells_in_the_ending": 1, "outer_planes_before_relaxing": "Se₂, Nd₂ at 0.8 Å", "on_the_relaxed_bare_face": "each element's outermost atom lies at a depth of 0.0 Å for Se and 0.9 Å for Nd", "hse06_gap_eV": 0.44, "r2scan_rvv10_gap_without_spin_orbit_coupling_eV": 0.17, "spin_orbit_coupling_included": true, "bare_ionisation_energy_eV": 5.45, "bare_electron_affinity_eV": 5.0}, "film": {"formula": "ScSb", "space_group": "Fm-3m", "lattice_lengths_A": [5.872, 5.872, 5.872], "face": "(100)", "cells_in_the_ending": 1, "outer_planes_before_relaxing": "ScSb, ScSb at 2.9 Å", "on_the_relaxed_bare_face": "each element's outermost atom lies at a depth of 0.0 Å for Sb and 0.3 Å for Sc", "note": "The lattice lengths are the unstrained crystal's, and the bare levels the strained film's.", "bare_work_function_eV": 4.3}, "fit": "2 cells of ScSb(100) on 1 of NdSe₂(100), with [011] along [010], in 35.2 Å² and 52 atoms; the film is strained by +1.2% and +0.8% in the plane and −0.1% along its normal", "values": {"electron_barrier_eV": -0.09, "hole_barrier_eV": 0.53, "work_of_separation_J_per_m2": 1.39, "shortest_distance_across_A": 2.69, "interface_dipole_eV": -0.61}, "standard_errors": {"electron_barrier_eV": 0.2, "hole_barrier_eV": 0.2, "interface_dipole_eV": 0.2}, "definitions": {"electron_barrier_eV": "The substrate's conduction edge less the Fermi level.", "hole_barrier_eV": "The Fermi level less the substrate's valence edge.", "work_of_separation_J_per_m2": "The energy to part the interface into two relaxed slabs, with the film still strained.", "shortest_distance_across_A": "The shortest distance between an atom of the substrate and one of the film.", "interface_dipole_eV": "How far joining raises the film's levels against the substrate's, from where a common vacuum level puts them.", "standard_errors": "Rough allowances for tied endings, a field in a slab, charge in r²SCAN's bands or a semimetal's gap on the k-mesh. They aren't statistical, and leave out the method's own error."}, "search": ["the learned potential PET-MAD, with D3's dispersion, relaxed 32 placings, and has a work of separation of 1.42 J/m² for this one", "NdSe₂ ends, before relaxing and in one cell of its face, in Se₂, Nd₂ at 0.8 Å", "ScSb ends, before relaxing and in one cell of its face, in ScSb, ScSb at 2.9 Å", "the potential has no spin, and was given La in place of Nd"], "other_endings": [], "bonding": "shortest distance across 2.69 Å (Sc–Se, the film's atom first); contacts within 1.17 times their covalent radii and 0.7 Å of both atoms' shortest: Sc–Se 5.7 per nm² at 2.69 Å, Sb–Nd 5.7 per nm² at 3.33 Å", "structure": {"cell_A": [[4.184, 0.0, 0.0], [0.0, 8.402, 0.0], [0.0, 0.0, 50.4]], "symbols": "Se Se Nd Nd Se Se Se Se Nd Nd Se Se Se Se Nd Nd Se Se Se Se Nd Nd Se Se Se Se Nd Nd Se Se Se Se Nd Nd Se Se Sc Sb Sc Sb Sc Sb Sc Sb Sc Sb Sc Sb Sc Sb Sc Sb", "substrate_atoms": 36, "positions_from_the_learned_potential_A": [[1.09, 7.31, 7.7], [1.0, 3.11, 7.7], [3.27, 5.23, 8.57], [3.01, 1.03, 8.57], [1.33, 5.15, 10.91], [0.76, 0.95, 10.91], [2.86, 3.17, 10.94], [3.42, 7.38, 10.94], [0.92, 3.1, 13.31], [1.17, 7.3, 13.31], [3.11, 1.01, 14.1], [3.17, 5.22, 14.1], [1.07, 7.32, 16.34], [1.02, 3.12, 16.34], [3.26, 5.23, 17.13], [3.02, 1.03, 17.13], [1.34, 5.16, 19.44], [0.76, 0.96, 19.44], [2.85, 3.19, 19.48], [3.43, 7.39, 19.48], [0.92, 3.11, 21.79], [1.17, 7.32, 21.79], [3.11, 1.03, 22.59], [3.17, 5.23, 22.59], [1.07, 7.33, 24.83], [1.02, 3.13, 24.83], [3.26, 5.25, 25.62], [3.02, 1.05, 25.62], [1.34, 5.18, 27.99], [0.75, 0.97, 28.0], [2.88, 3.19, 28.02], [3.39, 7.39, 28.02], [0.95, 3.11, 30.34], [1.14, 7.31, 30.34], [3.12, 1.02, 31.15], [3.16, 5.22, 31.15], [1.04, 3.12, 42.42], [3.14, 5.22, 42.7], [3.14, 5.21, 39.69], [1.04, 3.11, 39.6], [1.04, 3.12, 36.67], [3.14, 5.22, 36.77], [3.14, 5.22, 33.84], [1.04, 3.12, 33.77], [1.04, 7.32, 42.42], [3.14, 1.01, 42.7], [3.14, 1.01, 39.69], [1.04, 7.31, 39.6], [1.05, 7.32, 36.66], [3.14, 1.02, 36.76], [3.13, 1.02, 33.84], [1.04, 7.32, 33.76]], "relaxed_positions_A": [[1.09, 7.31, 7.7], [1.0, 3.11, 7.7], [3.27, 5.23, 8.57], [3.01, 1.03, 8.57], [1.33, 5.15, 10.91], [0.76, 0.95, 10.91], [2.86, 3.17, 10.94], [3.42, 7.38, 10.94], [0.92, 3.1, 13.31], [1.17, 7.3, 13.31], [3.11, 1.01, 14.1], [3.17, 5.22, 14.1], [1.07, 7.32, 16.34], [1.02, 3.12, 16.34], [3.26, 5.23, 17.13], [3.02, 1.03, 17.13], [1.34, 5.16, 19.44], [0.76, 0.96, 19.44], [2.85, 3.19, 19.48], [3.43, 7.39, 19.48], [0.92, 3.11, 21.79], [1.17, 7.32, 21.79], [3.11, 1.03, 22.59], [3.17, 5.23, 22.59], [1.07, 7.33, 24.83], [1.02, 3.13, 24.83], [3.26, 5.25, 25.62], [3.02, 1.05, 25.62], [1.34, 5.17, 27.94], [0.75, 0.97, 27.94], [2.85, 3.2, 27.98], [3.42, 7.4, 27.98], [0.94, 3.12, 30.29], [1.16, 7.32, 30.29], [3.11, 1.03, 31.03], [3.17, 5.23, 31.03], [1.04, 3.13, 42.32], [3.14, 5.23, 42.61], [3.14, 5.23, 39.59], [1.04, 3.13, 39.5], [1.04, 3.13, 36.57], [3.14, 5.23, 36.65], [3.14, 5.23, 33.72], [1.04, 3.13, 33.62], [1.04, 7.33, 42.32], [3.14, 1.03, 42.61], [3.14, 1.03, 39.59], [1.04, 7.33, 39.5], [1.05, 7.33, 36.57], [3.14, 1.03, 36.65], [3.13, 1.03, 33.72], [1.05, 7.33, 33.62]], "largest_force_eV_per_A": 0.027}, "notes_on_the_results": {"warnings": ["The Fermi level has reached r²SCAN's own conduction band, whose carriers hold it back, so the barriers are less sure. The edges are read just behind the relaxed atoms.", "A negative barrier's size isn't reliable, since the edges were corrected after the charge had settled, and the k-mesh misses the band's extremum. It means that there is little or no barrier, and that the other is about the gap."]}, "run_times": ["structure search with the learned potential PET-MAD and D3 (52 atoms): 102 s on 16 vCPUs (AMD EPYC).", "r²SCAN+rVV10 potentials and edges of a bulk crystal in our DFT code (12 atoms): 17 s on 16 vCPUs (AMD EPYC).", "HSE06 band edges of a bulk crystal in our DFT code (12 atoms): 132 s on 16 vCPUs (Intel Xeon).", "r²SCAN+rVV10 relaxation of a slab in our DFT code, 3 runs (16 to 52 atoms): 39 to 239 s each on 16 vCPUs (Intel Xeon).", "r²SCAN+rVV10 single point of a slab in our DFT code, 3 runs (16 to 52 atoms): 17 to 237 s each on 16 vCPUs (AMD EPYC, Intel Xeon)."]}